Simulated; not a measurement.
{"formula": "Fr2NaGa3F12", "space_group": "R-3m", "property": "relaxed structure and formation energy", "method": {"name": "r²SCAN", "program": "dft", "known_error": "On oxides and halides in our tests, it missed measured formation enthalpies by 0.07 eV per atom and volumes by 1% on average."}, "notes": ["A learned potential took the relaxation's first steps, and DFT finished it. No distortion of lower symmetry was looked for, except any that an order of spins or orbitals brings, so the crystal may be unstable against one.", "The values with spin–orbit coupling rest on a further run, with no atom moved. All the others leave it out.", "The hull is built from a list of measured and predicted phases of these elements, in the same method. Most of those were relaxed by a learned potential and then loosely by DFT, which in a few left the potential's cell as it was.", "A label such as F1 counts that element's sites, in the structure's order.", "Our list of phases has no other structure of this formula, so none was compared.", "Nearly all the compounds of Fr from which the hull is built are copies of like elements' compounds, so a missing competing phase is likelier than usual.", "Francium has no stable isotope, so this crystal is radioactive.", "The gap of a halide in r²SCAN is typically 25 to 35% too narrow, by our tests."], "structure": {"cell": {"a": 7.341, "c": 18.431}, "sites": [["Fr", "6c", 0, 0, 0.3776], ["Na", "3a", 0, 0, 0], ["Ga", "9d", 0.5, 0, 0.5], ["F", "18h", 0.1272, 0.8728, 0.1771], ["F", "18h", 0.1488, 0.8512, 0.9318]], "relaxed_in": "r²SCAN", "before_relaxation": {"source": "a guess, made by putting other elements into another crystal's structure, with its cell estimated from like compounds, by learned potentials and a fit to DFT's volumes", "space_group": "R-3m", "cell": {"a": 7.392, "c": 18.346}, "sites": [["Fr", "6c", 0, 0, 0.3771], ["Na", "3a", 0, 0, 0], ["Ga", "9d", 0.5, 0, 0.5], ["F", "18h", 0.128, 0.872, 0.1769], ["F", "18h", 0.1505, 0.8495, 0.9332]]}}, "values": {"formation_energy_eV_per_atom": -3.019, "energy_above_hull_meV_per_atom": 0, "band_gap_eV": 6.48, "gap_is_direct": false, "least_direct_gap_eV": 6.53, "density_g_per_cm3": 5.25, "volume_Å3_per_atom": 15.93, "magnetic_order": "none", "formation_energy_with_spin_orbit_eV_per_atom": -3.019, "band_gap_with_spin_orbit_eV": 6.47, "least_direct_gap_with_spin_orbit_eV": 6.49, "dimensions_of_bonding": 3, "is_polar": false, "nearest_neighbours_Å": {"Ga–F": 1.83, "Na–F": 2.27, "Fr–F": 3.13}, "neighbours": {"Fr": "15 F at 3.13 to 3.70 Å [3 more F at 4.03 Å]", "Na": "6 F at 2.27 Å [NaF₆ octahedron]", "Ga": "6 F (2 at 1.83 and 4 at 1.93 Å) [GaF₆ octahedron, angles 87 to 93°]", "F1": "2 Ga at 1.93 Å (144° apart) and 2 Fr at 3.34 and 3.59 Å", "F2": "1 Ga at 1.83 Å, 1 Na at 2.27 Å and 3 Fr (1 at 3.13 and 2 at 3.70 Å)"}, "shortest_distances_of_other_pairs_Å": {"Ga–Ga": 3.67, "Na–Ga": 3.73}, "lowest_mixture_of_other_formulas": [{"formula": "FrGaF4", "space_group": "P-62m", "share_of_atoms": 0.667, "formation_energy_eV_per_atom": -2.993, "structure_is_by_analogy": true}, {"formula": "NaGaF4", "space_group": "Pbcn", "share_of_atoms": 0.333, "formation_energy_eV_per_atom": -2.979, "structure_is_by_analogy": true}], "energy_above_that_mixture_meV_per_atom": -31}, "notes_on_the_results": {"notes": ["Through its 6 F, Na shares corners with 6 Ga. Through its 6 F, Ga shares corners with 2 Na and 4 Ga (Ga–F–Ga 144°). That count leaves out Fr.", "The formation energy is relative to bcc Fr (a calculated form, as the solid has never been made), bcc Na, α-Ga and F₂ molecules.", "The relaxed crystal is itself among the listed phases, one built by analogy with a form of Cs₂NaGa₃F₁₂.", "No moments survive from a start with parallel spins.", "The band gap is indirect, from the zone-boundary point k = (0, 0, 1.5) to Γ. The least direct gap lies at Γ. Here k is in the reciprocal axes of the conventional cell."]}, "run_times": {"relaxation_and_ground_state": ["The learned potential PET-MAD, first guess at the structure, which DFT may not use (18 atoms): 19 s on 4 vCPUs (AMD EPYC).", "r²SCAN single point, 3 runs (18 atoms): from 9 s (3×3×3 k-mesh) to 39 s (50 k-points, spin-polarised) on 4 vCPUs (Intel Xeon), summing to 70 s.", "r²SCAN relaxation (18 atoms, 50 k-points, 8 steps): 2.5 min on 4 vCPUs (Intel Xeon).", "r²SCAN single point with band energies, 2 runs (18 atoms, 3×3×3 k-mesh): 11 s (bands at 7 k-points) and 38 s (bands at 33 k-points) on 4 vCPUs (Intel Xeon).", "r²SCAN+SOC single point with band energies (18 atoms, 3×3×3 k-mesh, bands at 10 k-points): 54 s on 16 vCPUs (Intel Xeon).", "Together these used 33 vCPU-minutes."]}}